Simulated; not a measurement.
{"reaction": "MoOCl4 + BCl3 → Mo(BCl2O)Cl5", "what": "Addition in the gas: the B–Cl bond of BCl3 adds across Mo=O, with Cl going to Mo.", "about": "One reaction of two uncharged molecules in the gas. The first is a precursor for atomic layer or chemical vapour deposition, a fragment of one or the product of its earlier exchanges, and the other a co-reactant, etchant, by-product or radical that it may meet. Such reactions run where doses overlap, and are only analogues of those on a surface. The reaction was listed by rule, so the same pair may react faster in another way, and its molecules may never have been made. Each is taken as a monomer, though some, such as BH3 and many of Al's, dimerise. Formulas show which atoms are joined, and no multiple bonds.", "method": {"program": "PySCF 2.15.1, in Gaussian basis sets with density fitting. Elements beyond Kr have scalar-relativistic core potentials, and lighter ones no relativity.", "search": "The learned potential OrbMol-v2 searched each molecule's shapes, conformers and spins. It sought the path from random guesses with the bonds half made, and by drawing the free molecules together, and followed each saddle down on both sides. Isomers of one complex are taken to interconvert freely.", "structures": "The lowest few forms of each molecule and the lowest path's saddles were relaxed in ωB97X-D3(BJ), in def2-TZVP with def2-SVP on C and H. So were that path's intermediates, and the reactants' complex and the deepest one where the potential binds them by over 34 kJ/mol, in one whole spin. That functional also gave the harmonic vibrations (by finite differences), the dipoles, the Mayer bond orders and the Hirshfeld charges, whose free atoms are spherical, spin-restricted Hartree–Fock ones.", "energies": "Single points on those structures in def2-TZVPD, with no counterpoise correction. ωB97M-V is the main method, and each molecule has the spin that is lowest in it. Open shells are unrestricted, and so is a singlet saddle, pair's complex or molecule with a partly filled d shell, where ωB97X-D3(BJ) finds that lower. Those states were tested for stability only in that functional, from which the others start. The d⁰ molecules of Cr, Ru and Os were tested too, unless a doubt says otherwise, but are taken as open shells only where all four functionals prefer that by 8 kJ/mol or more, since exact exchange favours it. Other singlet molecules are restricted and untested. r²SCAN has no exact exchange, and usually puts barriers too low. Spin–orbit coupling is left out, but for the levels of free O, OH and halogen atoms, which are from separate first-order PBE0 runs in our DFT code.", "CCSD(T)": "On restricted Hartree–Fock orbitals with a frozen core, in def2-TZVPP, plus MP2's change on going to def2-QZVPP. It isn't extrapolated to a complete basis. Transition metals' outer s and p shells, and the d shells of Ga to Br and In to I, are correlated in these valence bases with no counterpoise correction, which overbinds their saddles and complexes (by up to 26 kJ/mol, or 39%, in a few tests in MP2).", "thermal_terms": "Ideal gases at 1 bar, of rigid rotors with unscaled harmonic vibrations, each in one conformer. The entropy of modes under about 100 cm⁻¹ is damped by Grimme's formula. All the methods share these terms.", "rates": "Transition-state theory from the free reactants over each saddle, with Eckart's tunnelling. That is in series with their meeting, as hard spheres 5 Å across, and with the products' parting, by detailed balance with such a meeting (or for a single product, with its falling apart at kT/h). They're forward rates, in the limit of high pressure, with any complex in a steady state. An error of 10 kJ/mol changes one eightfold at 300 °C. The shared entropies' error can be tenfold too, and isn't in the spread."}, "known_errors": ["Against measurements on small molecules, ωB97M-V missed three of our five marks. Its reaction enthalpies are off by 7 kJ/mol on average (8%) in 27 cases with no transition metal, which passed, and by 20 (24%) in 14 with one, which missed. Its 16 rates of abstraction are off threefold on average, which passed. Its 12 other rates are off twentyfold, and their changes between like cases by 106%, which missed. The worst are its only two of transition metals: Ti(NMe2)4 with NH3 is ten million times too slow, for no known reason, and Fe(CO)4 with H2, which changes spin, 20,000 times too fast. Its 20 activation energies are off by 7 kJ/mol (42%), which missed. In that order CCSD(T), which lacks that Ti case, is off by 6%, 16%, elevenfold, eightfold and 21%. Four more cases have no calculated rate. Nearly all the rates are of silanes and germanes, and none is of Mo, W, Ru, Rh or Ir, nor of an exchange between centres, a silylation, an addition to an oxo or a transfer of O.", "In 47 random cases with a rate, most of them small, a separate search from other random starts gave one over ten times higher in 1 (2%), by 300,000 times, and over ten times lower in 2.", "DFT refines only the potential's lowest saddle for a stage, unless that fails. "], "molecules": {"MoOCl4": {"spin": "singlet", "charges_e": ["Mo +0.82"], "dipole_D": 0.01, "symmetry_number": 4}, "BCl3": {"spin": "singlet", "reacting_bonds": ["B–Cl 1.74 Å, order 1.33"], "charges_e": ["B +0.16"], "dipole_D": 0.0, "symmetry_number": 6}, "Mo(BCl2O)Cl5": {"spin": "singlet", "reacting_bonds": ["Mo–Cl 2.27 Å, order 1.20", "B–O 1.37 Å, order 1.11"], "charges_e": ["Mo +0.80", "B +0.21"], "dipole_D": 0.95, "symmetry_number": 1}}, "the_parted_bond_in_the_product": "B–Cl 3.96 Å, order 0.00", "reaction_enthalpy_at_298_K_kJ_mol": {"ωB97M-V": 48.2, "PW6B95-D3(BJ)": 18.5, "PBE0-D3(BJ)": 21.8, "r²SCAN-D4": 5.8, "CCSD(T)": 47.9, "range": "42.4 kJ/mol, 149% of their mean size", "signs": "agree"}, "of_which_zero_point_kJ_mol": 3.5, "reaction_entropy_at_298_K_J_mol_K": -149.1, "ωB97M-V_reaction_free_energy_at_1_bar_kJ_mol": {"100 °C": 105.1, "200 °C": 121.8, "300 °C": 138.6, "400 °C": 155.4}, "paths": [{"whole_spin": "singlet", "tries": 192, "path": "The lowest found. A lower one may exist.", "stages": [{"saddle_between": "the reactants' complex and an intermediate with both the old and the new bonds, by descents in DFT", "imaginary_mode_cm-1": "265i", "enthalpy_over_the_free_reactants_at_298_K_kJ_mol": {"ωB97M-V": 56.9, "PW6B95-D3(BJ)": 47.8, "PBE0-D3(BJ)": 49.9, "r²SCAN-D4": 47.2, "CCSD(T)": 53.0, "range": "9.7 kJ/mol, 19% of their mean size", "signs": "agree"}, "of_which_zero_point_kJ_mol": 1.0, "entropy_at_298_K_J_mol_K": -171.9, "parting": ["B–Cl 1.82 Å, order 1.02"], "forming": ["Mo–Cl 2.85 Å, order 0.37", "B–O 1.93 Å, order 0.36"], "charge_on_the_first_reactants_atoms_e": 0.06, "structure_Å": "Mo 0.00 0.00 0.00; Cl 0.71 2.03 0.70; Cl 1.57 -1.19 0.94; Cl -0.92 -1.65 -1.24; Cl 0.89 0.68 -2.03; O -1.30 0.01 1.07; Cl -4.07 -0.32 0.48; B -2.89 0.98 0.55; Cl -2.18 1.51 -1.04; Cl -2.97 2.19 1.81"}, {"saddle_between": "an intermediate with both the old and the new bonds and the product, by descents in DFT", "imaginary_mode_cm-1": "129i", "enthalpy_over_the_free_reactants_at_298_K_kJ_mol": {"ωB97M-V": 54.0, "PW6B95-D3(BJ)": 28.6, "PBE0-D3(BJ)": 31.0, "r²SCAN-D4": 18.8, "CCSD(T)": 52.2, "range": "35.2 kJ/mol, 95% of their mean size", "signs": "agree"}, "of_which_zero_point_kJ_mol": 2.9, "entropy_at_298_K_J_mol_K": -177.3, "parting": ["B–Cl 2.46 Å, order 0.26"], "forming": ["Mo–Cl 2.42 Å, order 0.92", "B–O 1.42 Å, order 0.95"], "charge_on_the_first_reactants_atoms_e": 0.08, "structure_Å": "Mo 0.00 0.00 0.00; Cl 0.56 1.15 1.87; Cl 1.71 -1.39 0.40; Cl -0.37 -1.09 -1.95; Cl 0.99 1.63 -1.19; O -1.33 -0.88 0.84; Cl -1.92 1.42 -0.36; B -2.69 -0.51 0.96; Cl -3.81 -1.30 -0.11; Cl -3.18 0.20 2.47"}], "lowest_complexes_found": [{"what": "an intermediate with both the old and the new bonds", "enthalpy_over_the_free_reactants_at_298_K_kJ_mol": {"ωB97M-V": 44.1, "PW6B95-D3(BJ)": 24.5, "PBE0-D3(BJ)": 24.9, "r²SCAN-D4": 19.1, "range": "25.0 kJ/mol, 89% of their mean size", "signs": "agree"}, "entropy_at_298_K_J_mol_K": -175.7, "parting": ["B–Cl 1.95 Å, order 0.77"], "forming": ["Mo–Cl 2.59 Å, order 0.62", "B–O 1.52 Å, order 0.76"], "charge_on_the_first_reactants_atoms_e": 0.16}]}], "rates": {"°C": [100, 200, 300, 400], "log10_rate_constant_cm3_per_molecule_and_s": {"ωB97M-V": [-23.7, -22.0, -20.8, -20.0], "PW6B95-D3(BJ)": [-22.2, -20.7, -19.7, -18.9], "PBE0-D3(BJ)": [-22.5, -20.9, -19.9, -19.1], "r²SCAN-D4": [-22.1, -20.6, -19.6, -18.9], "CCSD(T)": [-23.3, -21.7, -20.6, -19.8], "range": [1.6, 1.4, 1.2, 1.1]}, "ωB97M-V_log10_chance_per_collision": [-14.1, -12.4, -11.3, -10.5], "ωB97M-V_limited_at_300_°C_by": "a saddle", "ωB97M-V_tunnelling_factor_at_the_highest_saddle": [1.0, 1.0, 1.0, 1.0]}, "doubts": ["A single product has to lose its energy in collisions, so at a reactor's low pressure the rate can be far lower, or the product may fall apart in another way."], "run_times": ["search over shapes, conformers and spins, with the learned potential OrbMol-v2, 3 runs (4 to 10 atoms): 11 to 68 s each on 4 vCPUs (AMD EPYC).", "ωB97X-D3(BJ) relaxations and vibrations, and single points in four functionals, in PySCF (6 atoms): 326 s on 8 vCPUs (AMD EPYC).", "ωB97X-D3(BJ) relaxations and vibrations, and single points in four functionals, in PySCF (4 atoms): 66 s on 4 vCPUs (AMD EPYC).", "ωB97X-D3(BJ) relaxations and vibrations, and single points in four functionals, in PySCF (10 atoms): 2,698 s on 16 vCPUs (AMD EPYC).", "search for a reaction's path, with the learned potential OrbMol-v2, 2 runs (10 atoms): 174 to 178 s each on 16 vCPUs (AMD EPYC, Intel Xeon).", "ωB97X-D3(BJ) saddle search and vibrations, and single points in four functionals, in PySCF, 2 runs (10 atoms): 2,790 to 3,527 s each on 16 vCPUs (AMD EPYC).", "ωB97X-D3(BJ) relaxation of a complex, its vibrations, and single points in four functionals, in PySCF (10 atoms): 1,706 s on 16 vCPUs (Intel Xeon).", "CCSD(T) in a triple-zeta basis, and MP2 in that and a quadruple-zeta one, in PySCF, 3 runs (10 atoms): 4,516 to 5,656 s each on 32 vCPUs (AMD EPYC).", "CCSD(T) in a triple-zeta basis, and MP2 in that and a quadruple-zeta one, in PySCF (6 atoms): 504 s on 8 vCPUs (AMD EPYC).", "CCSD(T) in a triple-zeta basis, and MP2 in that and a quadruple-zeta one, in PySCF (4 atoms): 63 s on 4 vCPUs (AMD EPYC)."]}